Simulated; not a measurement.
{"formula": "K2BeH4", "space_group": "Pnma", "property": "effective masses", "method": {"name": "r²SCAN without spin–orbit coupling or phonons, as the bare bands' conductivity masses, averaged over each edge's carriers at 300 K", "program": "The DFT code and BoltzTraP2 26.3.1", "known_error": "We have no test on bands as narrow as its holes', whose masses depend strongly on the functional, and whose real carriers often hop as small polarons, while in our tests the electrons' masses of 12 semiconductors were 8% off HSE06's."}, "notes": ["A carrier's mass is the harmonic mean over directions.", "The distance to the next band is the least at one k-point, among the states within 0.1 eV of the edge.", "Coordinates of k are in the reciprocal axes of the conventional cell.", "The remaining notes are on the crystal's structure and ground state.", "The gap in r²SCAN is typically 20 to 30% too narrow, by our tests."], "caution": "The crystal's structure or ground state is in some doubt; see the notes after the results.", "values": {"electron_mass_mₑ": 0.81, "electron_masses_by_direction_mₑ": {"along b": 0.63, "along a": 0.63, "along c": 2.0}, "electron_density_of_states_mass_mₑ": 1.7, "effective_density_of_conduction_states_at_300_K_per_cm3": 5.6e+19, "conduction_bottom_at": "near k = (0, 0.37, 0)", "distance_to_the_next_conduction_band_eV": 0.0, "hole_mass_mₑ": 3.1, "hole_masses_by_direction_mₑ": {"along a": 1.6, "along b": 5.3, "along c": 6.8}, "hole_density_of_states_mass_mₑ": 5.5, "effective_density_of_valence_states_at_300_K_per_cm3": 3.2e+20, "valence_top_at": "near k = (0, 0.2, 0)", "distance_to_the_next_valence_band_eV": 0.0}, "structure": {"cell": {"a": 7.524, "b": 5.524, "c": 9.677}, "sites": [["K", "4c", 0.0157, 0.25, 0.183], ["K", "4c", 0.3441, 0.25, 0.9032], ["Be", "4c", 0.2559, 0.25, 0.5833], ["H", "4c", 0.1949, 0.25, 0.4402], ["H", "4c", 0.4486, 0.25, 0.5932], ["H", "8d", 0.186, 0.0358, 0.6511]], "relaxed_in": "r²SCAN", "starting_structure": "a guess, made by putting other elements into another crystal's structure, and relaxing or resizing it with learned potentials"}, "ground_state": {"method": "r²SCAN", "program": "dft", "energy_above_hull_meV_per_atom": 0, "magnetic_order": "none"}, "notes_on_the_results": {"notes": ["The remaining notes are on the crystal's structure and ground state.", "Learned potentials relaxed some other structures of this formula and put them higher, and DFT didn't calculate them, so one may still be lower."]}, "run_times": {"this_property": ["r²SCAN single point with band energies, 6 runs (28 atoms, 24 k-points): from 4 s (bands at 30 k-points) to 16 s (bands at 320 k-points) on 16 vCPUs (AMD EPYC), summing to 57 s.", "r²SCAN single point with band energies (28 atoms, 24 k-points, bands at 1 k-point): 9 s on 4 vCPUs (Intel Xeon).", "BoltzTraP2, band interpolation and Boltzmann transport (28 atoms, 10 bands, 600 irreducible k-points): 13 s on 4 vCPUs (AMD EPYC).", "Together these used 17 vCPU-minutes."]}}